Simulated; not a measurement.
{"reaction": "NiCl2 + N2H4 → Ni(NH2)2Cl2", "what": "Oxidative addition in the gas: the metal inserts into the N–NH2 bond of N2H4.", "about": "One reaction of two uncharged molecules in the gas. The first is a precursor for atomic layer or chemical vapour deposition, a fragment of one or the product of its earlier exchanges, and the other a co-reactant, etchant, by-product or radical that it may meet. Such reactions run where doses overlap, and are only analogues of those on a surface. The reaction was listed by rule, so the same pair may react faster in another way, and its molecules may never have been made. Each is taken as a monomer, though some, such as BH3 and many of Al's, dimerise. Formulas show which atoms are joined, and no multiple bonds.", "method": {"program": "PySCF 2.15.1, in Gaussian basis sets with density fitting. Elements beyond Kr have scalar-relativistic core potentials, and lighter ones no relativity.", "search": "The learned potential OrbMol-v2 searched each molecule's shapes, conformers and spins. It sought the path from random guesses with the bonds half made, and by drawing the free molecules together, and followed each saddle down on both sides. Isomers of one complex are taken to interconvert freely.", "structures": "The lowest few forms of each molecule and the lowest path's saddles were relaxed in ωB97X-D3(BJ), in def2-TZVP with def2-SVP on C and H. So were that path's intermediates, and the reactants' complex and the deepest one where the potential binds them by over 34 kJ/mol, in one whole spin. That functional also gave the harmonic vibrations (by finite differences), the dipoles, the Mayer bond orders and the Hirshfeld charges, whose free atoms are spherical, spin-restricted Hartree–Fock ones. A structure that is marked as repeated is ωB97X-V's instead, as are its vibrations.", "energies": "Single points on those structures in def2-TZVPD, with no counterpoise correction. ωB97M-V is the main method, and each molecule has the spin that is lowest in it. Open shells are unrestricted, and so is a singlet saddle, pair's complex or molecule with a partly filled d shell, where ωB97X-D3(BJ) finds that lower. Those states were tested for stability only in that functional, from which the others start. The d⁰ molecules of Cr, Ru and Os were tested too, unless a doubt says otherwise, but are taken as open shells only where all four functionals prefer that by 8 kJ/mol or more, since exact exchange favours it. Other singlet molecules are restricted and untested. r²SCAN has no exact exchange, and usually puts barriers too low. Spin–orbit coupling is left out, but for the levels of free O, OH and halogen atoms, which are from separate first-order PBE0 runs in our DFT code.", "thermal_terms": "Ideal gases at 1 bar, of rigid rotors with unscaled harmonic vibrations, each in one conformer. The entropy of modes under about 100 cm⁻¹ is damped by Grimme's formula. All the methods share these terms.", "rates": "Transition-state theory from the free reactants over each saddle, with Eckart's tunnelling. That is in series with their meeting, as hard spheres 5 Å across, and with the products' parting, by detailed balance with such a meeting (or for a single product, with its falling apart at kT/h). They're forward rates, in the limit of high pressure, with any complex in a steady state. An error of 10 kJ/mol changes one eightfold at 300 °C. The shared entropies' error can be tenfold too, and isn't in the spread."}, "known_errors": ["Against measurements on small molecules, ωB97M-V missed three of our five marks. Its reaction enthalpies are off by 7 kJ/mol on average (8%) in 27 cases with no transition metal, which passed, and by 20 (24%) in 14 with one, which missed. Its 16 rates of abstraction are off threefold on average, which passed. Its 12 other rates are off twentyfold, and their changes between like cases by 106%, which missed. The worst are its only two of transition metals: Ti(NMe2)4 with NH3 is ten million times too slow, for no known reason, and Fe(CO)4 with H2, which changes spin, 20,000 times too fast. Its 20 activation energies are off by 7 kJ/mol (42%), which missed. In that order CCSD(T), which lacks that Ti case, is off by 6%, 16%, elevenfold, eightfold and 21%. Four more cases have no calculated rate. Nearly all the rates are of silanes and germanes, and none is of Mo, W, Ru, Rh or Ir, nor of an exchange between centres, a silylation, an addition to an oxo or a transfer of O.", "In 47 random cases with a rate, most of them small, a separate search from other random starts gave one over ten times higher in 1 (2%), by 300,000 times, and over ten times lower in 2.", "DFT refines only the potential's lowest saddle for a stage, unless that fails. "], "molecules": {"NiCl2": {"spin": "triplet", "charges_e": ["Ni +0.41"], "dipole_D": 0.01, "symmetry_number": 2}, "N2H4": {"spin": "singlet", "reacting_bonds": ["N–N 1.42 Å, order 1.08"], "charges_e": ["N -0.23"], "dipole_D": 2.04, "symmetry_number": 2}, "Ni(NH2)2Cl2": {"repeated": "So it was repeated in ωB97X-V, which gave any structure and vibrations here. ", "spin": "singlet", "other_spins_over_it_kJ_mol": {"triplet": {"ωB97M-V": 8.5, "PW6B95-D3(BJ)": 2.2, "PBE0-D3(BJ)": 4.5, "r²SCAN-D4": 17.5}, "quintet": {"ωB97M-V": 26.5, "PW6B95-D3(BJ)": 36.4, "PBE0-D3(BJ)": 28.7, "r²SCAN-D4": 67.2}}, "reacting_bonds": ["Ni–N 1.79 Å, order 0.92"], "charges_e": ["Ni +0.18"], "dipole_D": 0.0, "symmetry_number": 4}}, "the_parted_bond_in_the_product": "N–N 3.59 Å, order 0.07", "reaction_enthalpy_at_298_K_kJ_mol": {"ωB97M-V": 52.2, "PW6B95-D3(BJ)": 39.6, "PBE0-D3(BJ)": 32.9, "r²SCAN-D4": -57.2, "range": "109.4 kJ/mol, 241% of their mean size", "signs": "differ"}, "of_which_zero_point_kJ_mol": -8.0, "reaction_entropy_at_298_K_J_mol_K": -164.1, "ωB97M-V_reaction_free_energy_at_1_bar_kJ_mol": {"100 °C": 113.1, "200 °C": 128.5, "300 °C": 143.3, "400 °C": 157.6}, "paths": [{"whole_spin": "singlet", "tries": 216, "path": "The lowest found. A lower one may exist.", "stages": [{"repeated": "So it was repeated in ωB97X-V, which gave any structure and vibrations here. ", "saddle_between": "an intermediate with both the old and the new bonds and the product, by descents in DFT", "imaginary_mode_cm-1": "367i", "enthalpy_over_the_free_reactants_at_298_K_kJ_mol": {"ωB97M-V": 148.8, "PW6B95-D3(BJ)": 130.6, "PBE0-D3(BJ)": 129.6, "r²SCAN-D4": 55.4, "range": "93.4 kJ/mol, 80% of their mean size", "signs": "agree"}, "of_which_zero_point_kJ_mol": -11.8, "entropy_at_298_K_J_mol_K": -154.0, "parting": ["N–N 2.29 Å, order 0.30"], "forming": ["Ni–N 1.91 Å, order 0.65", "Ni–N 1.91 Å, order 0.64"], "charge_on_the_first_reactants_atoms_e": -0.32, "spin_on_them": 0.01, "structure_Å": "Ni 0.00 0.00 0.00; Cl 0.54 1.66 1.26; Cl -0.03 -1.95 -0.91; N -1.89 0.29 0.01; H -2.44 -0.17 -0.71; H -2.21 1.25 0.14; N -0.41 1.01 -1.57; H -0.96 0.55 -2.30; H -0.74 1.97 -1.44"}]}, {"whole_spin": "triplet", "tries": 192, "path": "The lowest found. A lower one may exist.", "stages": [{"no_barrier": "On the potential the free reactants can fall together into an intermediate with both the old and the new bonds with no barrier. ωB97X-D3(BJ) single points at 26 places on that approach, from -18 to -129 kJ/mol over those molecules in their lowest spins, show none over 4 kJ/mol, though one between two of them wouldn't show, and that functional and basis tend to bind more than ωB97M-V does."}, {"saddle_between": "an intermediate with both the old and the new bonds and the product, by descents in DFT", "imaginary_mode_cm-1": "183i", "enthalpy_over_the_free_reactants_at_298_K_kJ_mol": {"ωB97M-V": 92.1, "PW6B95-D3(BJ)": 92.7, "PBE0-D3(BJ)": 82.4, "r²SCAN-D4": 39.8, "range": "52.9 kJ/mol, 69% of their mean size", "signs": "agree"}, "of_which_zero_point_kJ_mol": -16.8, "entropy_at_298_K_J_mol_K": -134.0, "parting": ["N–N 2.49 Å, order 0.11"], "forming": ["Ni–N 2.02 Å, order 0.45", "Ni–N 1.96 Å, order 0.52"], "charge_on_the_first_reactants_atoms_e": -0.47, "spin_on_them": 1.87, "structure_Å": "Ni 0.00 0.00 0.00; Cl -1.12 1.37 -1.30; Cl 0.71 -0.78 1.93; N 1.61 -0.36 -1.16; H 2.26 -1.11 -0.92; H 1.55 -0.26 -2.18; N -0.47 -1.70 -0.87; H -0.92 -1.76 -1.78; H -0.20 -2.61 -0.52"}], "lowest_complexes_found": [{"what": "the reactants' complex", "enthalpy_over_the_free_reactants_at_298_K_kJ_mol": {"ωB97M-V": -132.1, "PW6B95-D3(BJ)": -125.4, "PBE0-D3(BJ)": -132.7, "r²SCAN-D4": -132.1, "range": "7.3 kJ/mol, 6% of their mean size", "signs": "agree"}, "entropy_at_298_K_J_mol_K": -130.6, "parting": ["N–N 1.43 Å, order 1.07"], "forming": ["Ni–N 2.04 Å, order 0.50", "Ni–N 2.92 Å, order 0.00"], "charge_on_the_first_reactants_atoms_e": -0.26, "spin_on_them": 1.91}, {"what": "an intermediate with both the old and the new bonds", "enthalpy_over_the_free_reactants_at_298_K_kJ_mol": {"ωB97M-V": -118.1, "PW6B95-D3(BJ)": -111.8, "PBE0-D3(BJ)": -116.1, "r²SCAN-D4": -116.6, "range": "6.3 kJ/mol, 5% of their mean size", "signs": "agree"}, "entropy_at_298_K_J_mol_K": -140.4, "parting": ["N–N 1.44 Å, order 0.98"], "forming": ["Ni–N 2.08 Å, order 0.36", "Ni–N 2.08 Å, order 0.36"], "charge_on_the_first_reactants_atoms_e": -0.42, "spin_on_them": 1.83}]}], "rates": {"whole_spin": "triplet", "°C": [100, 200, 300, 400], "log10_rate_constant_cm3_per_molecule_and_s": {"ωB97M-V": [-26.3, -23.3, -21.3, -19.9], "PW6B95-D3(BJ)": [-26.4, -23.4, -21.4, -19.9], "PBE0-D3(BJ)": [-24.9, -22.2, -20.4, -19.1], "r²SCAN-D4": [-19.0, -17.5, -16.6, -15.8], "range": [7.4, 5.9, 4.8, 4.1]}, "ωB97M-V_log10_chance_per_collision": [-16.9, -14.0, -12.1, -10.7], "ωB97M-V_limited_at_300_°C_by": "a saddle", "ωB97M-V_tunnelling_factor_at_the_highest_saddle": [1.0, 1.0, 1.0, 1.0]}, "doubts": ["A single product has to lose its energy in collisions, so at a reactor's low pressure the rate can be far lower, or the product may fall apart in another way.", "Some of these results are doubtful; see the notes after them."], "notes_on_the_results": {"doubts": ["Ni(NH2)2Cl2 mixes spins (⟨S²⟩ is 0.91 in ωB97M-V, for 0), so one determinant describes it poorly, and nothing was projected out.", "In ωB97X-D3(BJ) Ni(NH2)2Cl2 has a triplet form at least 170 kJ/mol lower, in which a new N–N bond has formed, so it may not last.", "The singlet saddle mixes spins (⟨S²⟩ is 1.00 in ωB97M-V, for 0), so one determinant describes it poorly, and nothing was projected out.", "In DFT the singlet path stops at an intermediate, and the rest of the way wasn't followed, so a higher saddle may have been missed.", "The triplet saddle mixes spins (⟨S²⟩ is 2.83 in ωB97M-V, for 2), so one determinant describes it poorly, and nothing was projected out.", "The rate is the triplet path's, which the products in their lowest spins can reach only by a change of spin. That crossing wasn't calculated, and can make it far slower, unless they can first form in that spin at little cost.", "At 100 °C and 1 bar a complex's free energy in ωB97M-V is 83 kJ/mol under both the free reactants' and the products'. So once collisions have cooled it the pair can be held there, and the products may come far more slowly than this rate, which counts only free reactants.", "The product's values are for its lowest isomer, whose new ligands are 180° apart. The path may end in a higher isomer that has them side by side, and no way between the two was sought."]}, "run_times": ["search over shapes, conformers and spins, with the learned potential OrbMol-v2, 3 runs (3 to 9 atoms): 12 to 65 s each on 4 vCPUs (AMD EPYC, Intel Xeon).", "ωB97X-D3(BJ) relaxations and vibrations, and single points in four functionals, in PySCF, 2 runs (3 to 9 atoms): 596 to 2,088 s each on 16 vCPUs (AMD EPYC, Intel Xeon).", "ωB97X-D3(BJ) relaxations and vibrations, and single points in four functionals, in PySCF (6 atoms): 35 s on 4 vCPUs (AMD EPYC).", "search for a reaction's path, with the learned potential OrbMol-v2, 4 runs (9 atoms): 114 to 228 s each on 16 vCPUs (AMD EPYC, Intel Xeon).", "ωB97X-D3(BJ) saddle search and vibrations, and single points in four functionals, in PySCF, 2 runs (9 atoms): 1,902 to 2,022 s each on 8 vCPUs (AMD EPYC, Intel Xeon).", "ωB97X-V saddle search and vibrations, and single points in four functionals, in PySCF (9 atoms): 1,900 s on 32 vCPUs (Intel Xeon).", "ωB97X-D3(BJ) single points along a path, in PySCF (9 atoms): 2,075 s on 8 vCPUs (AMD EPYC).", "ωB97X-D3(BJ) relaxation of a complex, its vibrations, and single points in four functionals, in PySCF, 2 runs (9 atoms): 784 to 1,017 s each on 8 vCPUs (AMD EPYC).", "ωB97X-V relaxations and vibrations, and single points in four functionals, in PySCF (9 atoms): 441 s on 32 vCPUs (AMD EPYC)."]}